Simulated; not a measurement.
{"material": "amorphous As₂₁Si₁₀Se₄₂.₈Te₂₆.₂", "family": "chalcogenide glasses", "design": {"Ge": 0, "As": 21, "Sb": 0, "Si": 10, "Ga": 0, "chalcogens": {"Se": 62, "Te": 38}}, "nominal_atomic_percent": {"As": 21, "Si": 10, "Se": 42.78, "Te": 26.22}, "method": "One small cell of this glass, which a learned potential quenched from the melt. r²SCAN-D3 in the DFT code relaxed the atoms without spin, in a cell whose volume the potential had set, and HSE06 was run on the result. A gap lies between a cell's highest filled and lowest empty levels at Γ. The gap without tail states leaves about four orbitals per hundred atoms out of each band. The formation energy is from the elements' crystals, with no correction. The quench is many orders of magnitude faster than any real melt's, and the glass has no hydrogen or pores, so a deposited film may be denser or lighter. This composition may crystallise or unmix when it is really melted. In tests r²SCAN-D3 lowered the potential's resting cells by 20 to 75 meV/atom, so the potential's structures are approximate.", "check_against_measurements": "None of these values has been checked against measurements.", "atoms_in_the_cell": {"As": 16, "Se": 34, "Si": 8, "Te": 21}, "shows_crystalline_order": false, "formation_energy_ev_per_atom": -0.075, "r2scan_gap_ev": 0.844, "r2scan_gap_without_tail_states_ev": 1.324, "hse06_gap_ev": 1.203, "hse06_gap_without_tail_states_ev": 1.762, "relaxation": {"converged": true, "steps": 32, "energy_change_ev": -2.391, "largest_force_left_ev_per_angstrom": 0.046}, "structure_from_the_learned_potential": {"cubic_cell_side_angstrom": 13.727, "positions_angstrom": {"As": [[11.818, 7.13, 5.686], [6.439, 5.655, 1.181], [6.471, 11.971, 3.863], [10.726, 1.734, 9.445], [0.482, 10.474, 4.809], [2.325, 3.397, 8.027], [4.335, 1.171, 1.928], [12.854, 0.222, 3.944], [8.817, 12.549, 1.196], [13.433, 10.44, 10.507], [12.229, 2.85, 0.428], [3.107, 12.816, 2.435], [10.407, 0.345, 2.702], [7.772, 8.699, 0.218], [7.722, 7.127, 11.978], [1.299, 11.351, 8.747]], "Se": [[9.038, 1.005, 7.89], [2.196, 9.316, 7.787], [8.902, 1.227, 4.353], [11.94, 13.459, 6.122], [12.365, 9.725, 6.37], [10.368, 6.836, 7.607], [5.115, 11.568, 1.902], [5.191, 5.782, 4.566], [10.056, 2.207, 1.241], [5.478, 10.112, 5.047], [13.021, 11.695, 3.108], [9.882, 3.984, 9.656], [6.568, 7.643, 7.482], [0.304, 3.695, 9.318], [9.902, 7.867, 11.279], [1.183, 2.453, 6.113], [0.402, 8.402, 3.573], [11.454, 3.457, 6.205], [4.614, 4.524, 0.081], [8.867, 10.582, 6.776], [3.077, 13.087, 4.856], [6.372, 4.277, 3.201], [13.48, 0.793, 0.644], [3.057, 11.793, 10.377], [4.964, 2.447, 5.704], [5.524, 4.059, 10.158], [7.845, 4.21, 6.464], [0.137, 6.349, 6.683], [13.026, 8.186, 9.73], [8.383, 7.643, 4.471], [2.569, 2.55, 2.819], [8.454, 10.912, 2.91], [9.639, 0.824, 11.446], [5.694, 8.014, 1.239]], "Si": [[7.089, 6.26, 5.749], [6.104, 3.641, 12.332], [10.379, 1.408, 6.096], [0.113, 8.415, 7.621], [7.344, 9.124, 5.906], [2.963, 1.667, 4.902], [9.893, 4.614, 7.445], [11.228, 12.95, 11.766]], "Te": [[1.291, 10.318, 0.142], [11.226, 11.55, 9.657], [3.052, 9.633, 11.856], [2.445, 8.752, 2.102], [4.41, 6.384, 10.127], [2.161, 6.374, 11.73], [6.923, 10.839, 12.613], [6.256, 1.109, 12.393], [5.259, 0.786, 7.661], [10.742, 5.502, 2.997], [10.859, 11.385, 0.007], [11.621, 6.772, 12.835], [1.294, 3.727, 11.655], [2.974, 1.056, 9.127], [10.955, 7.846, 1.534], [13.58, 0.249, 11.871], [13.111, 4.155, 2.557], [8.394, 4.623, 13.026], [7.245, 11.635, 8.483], [3.614, 0.853, 13.127], [6.644, 9.532, 10.209]]}}, "structure_relaxed_by_dft": {"cubic_cell_side_angstrom": 13.727, "positions_angstrom": {"As": [[12.347, 7.088, 5.801], [6.985, 5.481, 1.27], [6.264, 11.884, 3.694], [10.945, 1.497, 9.461], [0.673, 10.343, 4.319], [2.352, 3.561, 8.027], [4.462, 1.299, 1.879], [12.697, 0.145, 3.785], [8.341, 12.215, 0.859], [13.7, 10.459, 10.58], [12.086, 2.848, 0.438], [2.926, 13.149, 2.296], [10.311, 0.127, 2.77], [7.944, 8.366, 0.06], [7.354, 7.155, 11.646], [1.461, 11.686, 8.944]], "Se": [[9.121, 0.955, 7.987], [2.461, 9.923, 7.624], [8.817, 0.797, 4.54], [12.062, 13.48, 6.089], [12.53, 9.458, 6.414], [10.877, 6.692, 7.683], [4.71, 11.569, 1.784], [5.402, 5.184, 4.668], [10.049, 2.168, 1.522], [5.377, 10.096, 5.065], [12.806, 11.543, 3.01], [10.645, 3.882, 9.617], [5.902, 7.496, 7.347], [0.201, 4.045, 9.127], [9.469, 8.023, 10.827], [1.233, 2.8, 5.998], [0.301, 8.278, 3.196], [11.334, 3.377, 5.902], [4.921, 4.567, 0.391], [8.648, 10.193, 7.227], [2.737, 13.221, 4.722], [7.082, 4.222, 3.337], [13.551, 0.94, 0.665], [3.144, 12.117, 10.619], [4.936, 2.086, 6.207], [4.582, 4.305, 10.411], [7.884, 4.328, 7.173], [0.916, 6.653, 6.6], [13.612, 8.245, 9.742], [8.364, 7.551, 4.826], [2.999, 2.873, 3.001], [8.206, 10.773, 2.807], [9.725, 0.9, 11.483], [6.167, 7.703, 1.621]], "Si": [[7.032, 6.082, 5.965], [5.912, 3.812, 12.217], [10.361, 1.264, 6.112], [0.617, 8.627, 7.644], [7.095, 8.994, 6.087], [3.012, 1.775, 4.991], [10.15, 4.534, 7.472], [11.185, 12.898, 11.827]], "Te": [[1.178, 10.371, 13.665], [11.406, 11.533, 9.712], [3.413, 9.877, 11.883], [2.448, 9.449, 2.244], [3.714, 6.681, 10.811], [1.577, 6.24, 12.538], [7.102, 10.669, 12.852], [6.065, 1.268, 12.127], [4.567, 0.189, 7.895], [11.05, 5.812, 2.386], [10.821, 11.558, 0.182], [11.297, 6.609, 11.896], [0.84, 3.796, 11.582], [2.397, 1.29, 9.297], [11.955, 7.695, 0.587], [13.534, 0.13, 11.97], [13.245, 4.176, 2.39], [8.25, 4.613, 12.046], [7.202, 11.531, 8.872], [3.531, 1.134, 13.157], [5.9, 9.414, 10.055]]}}, "run_times": ["a learned potential's quench at 0.5 K/ps in LAMMPS, 4 melts to a run, 4 runs (400 to 401 atoms): 5,576 to 8,254 s each on 4 vCPUs (AMD EPYC).", "a learned potential's quench of 6 small cells in LAMMPS (79 atoms): 217 s on 4 vCPUs (AMD EPYC).", "r²SCAN-D3 relaxation, 6 runs (77 to 83 atoms): 115 to 254 s each on 16 vCPUs (AMD EPYC, Intel Xeon).", "r²SCAN-D3 single point, 6 runs (77 to 83 atoms): 11 to 36 s each on 16 vCPUs (AMD EPYC).", "HSE06 single point, 6 runs (77 to 83 atoms): 24 to 56 s each on 16 vCPUs (AMD EPYC)."]}